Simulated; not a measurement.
{"formula": "Ni8N", "space_group": "Fm-3m", "property": "plasma frequency and Fermi velocity", "method": {"name": "r²SCAN", "program": "The DFT code and BoltzTraP2 26.3.1", "known_error": "In our tests on 28 metals, its plasma frequencies missed the measured ones by 13% in the median and were mostly too high, most of all in the magnets Fe and FeSn, at 1.7 and 2.6 times the measured."}, "notes": ["BoltzTraP2 interpolated the bands from 511 irreducible k-points. The sums over the Fermi surface are at 300 K, without spin–orbit coupling. The plasma frequency is Drude's, unscreened. All electrons are taken to have one mean free path λ, which isn't calculated. Correlations that make electrons heavier are left out.", "These are the figures of the magnetic order that is given, and can change much with that order.", "The remaining notes are on the crystal's structure and ground state.", "r²SCAN can give a metal moments that are too large, or that the real one lacks, and can choose the wrong order."], "structure": {"cell": {"a": 7.147}, "sites": [["Ni", "8c", 0.25, 0.25, 0.25], ["Ni", "24e", 0.2576, 0, 0], ["N", "4a", 0, 0, 0]], "relaxed_in": "r²SCAN", "starting_structure": "a guess, made by putting other elements into another crystal's structure, and relaxing or resizing it with learned potentials"}, "values": {"plasma_frequency_eV": 2.9, "rms_fermi_velocity_1e5_m_per_s": 1.62, "resistivity_times_mean_free_path_1e-16_ohm_m2": 10.9, "spin_polarisation_of_current_percent": -27}, "ground_state": {"method": "r²SCAN", "program": "dft", "energy_above_hull_meV_per_atom": 79, "magnetic_order": "ferromagnetic"}, "notes_on_the_results": {"notes": ["The mean plasma frequency is 1.76 eV for the majority spin and 2.31 eV for the minority spin, which add in squares. In these sums the two spins have 0.28 and 0.97 states per eV and atom, with root-mean-square velocities of 2.09 and 1.46 × 10⁵ m/s. With one relaxation time, the current's spin polarisation is 27%, in favour of the minority spin.", "The remaining notes are on the crystal's structure and ground state.", "The crystal's relaxation began in space group I4/mmm with 9 atoms in the primitive cell, and ended within 0.03 Å of the higher symmetry of space group Fm-3m."]}, "run_times": {"this_property": ["r²SCAN single point with band energies (9 atoms, 1,024 k-points, bands at 35 k-points, spin-polarised): 17 s on 4 vCPUs (AMD EPYC).", "r²SCAN single point with band energies, 7 runs (9 atoms, 1,024 k-points, spin-polarised): from 10 s (bands at 84 k-points) to 19 s (bands at 320 k-points) on 16 vCPUs (AMD EPYC), summing to 1.8 min.", "BoltzTraP2, band interpolation and Boltzmann transport, 4 runs (9 atoms, 20 bands): from 11 s (35 irreducible k-points) to 15 s (511 irreducible k-points) on 4 vCPUs (AMD EPYC), summing to 49 s.", "Together these used 33 vCPU-minutes."]}}